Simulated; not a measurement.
{"formula": "Ti6Mn5Au", "space_group": "Immm", "property": "magnetic ground state among collinear orders", "method": {"name": "r²SCAN", "program": "dft", "known_error": "On metals of V to Ni other than oxides and halides in our tests, it told rightly whether a magnet has a net moment or is an antiferromagnet in 82 of 96, made strong magnets' net moments 14% too large on average, and gave moments to 13 of 22 that have no magnetic order. Its competing phases and elements may have used any of our builds. Put on one zero, their energies agreed within 0.13 meV per atom in nine of ten, but about one magnetic run in fifty ended in another state."}, "notes": ["The moments are spins alone, and a site's is that within a sphere whose radius is about 0.4 of its atom's shortest bond.", "A label such as Ti1 counts that element's sites, in the structure's order.", "The values with spin–orbit coupling rest on a further run, with no atom moved and the spins started along c. All the others leave it out.", "Moments that are too large can reverse the polarisation's sign, as they do in iron.", "In our tests r²SCAN made most magnetic metals' net moments too large, a few by over half. A weak moment can be several times too large, and even a large one may not be real.", "r²SCAN's large moments on Mn made several metals' volumes over 5% too large in our tests."], "caution": "Some of these results are doubtful; see the notes after them.", "structure": {"cell": {"a": 4.363, "b": 6.29, "c": 13.145}, "sites": [["Ti", "4g", 0, 0.23, 0], ["Ti", "8l", 0, 0.2577, 0.33], ["Mn", "2b", 0, 0.5, 0.5], ["Mn", "4i", 0, 0, 0.1684], ["Mn", "4j", 0.5, 0, 0.3303], ["Au", "2c", 0.5, 0.5, 0]], "relaxed_in": "r²SCAN", "starting_structure": "a guess, made by putting other elements into another crystal's structure, and relaxing or resizing it with learned potentials"}, "values": {"magnetic_order": "ferrimagnetic", "kind_of_order_is_decided_in_this_method": true, "net_moment_μB_per_formula_unit": 6.23, "magnetisation_T": 0.4, "site_moments_μB": {"Ti1": -0.89, "Ti2": -0.94, "Mn1": 2.59, "Mn2": 2.72, "Mn3": 3.03}, "spin_polarisation_at_fermi_level_percent": -33, "with_spin_orbit": {"sizes_of_spin_moments_μB": {"Ti": 0.93, "Mn": {"from": 2.59, "to": 3.0}}, "net_spin_moment_μB_per_formula_unit": 6.07}, "without_it_on_the_same_k_points": {"sizes_of_spin_moments_μB": {"Ti": 0.94, "Mn": {"from": 2.59, "to": 3.0}}, "net_spin_moment_μB_per_formula_unit": 6.06}, "list_of_orders": [{"order": "parallel spins on Mn1, Mn2 and Mn3 with Ti1 and Ti2 opposed", "energy_meV_per_magnetic_atom": 0}, {"order": "spins opposed in all of the Mn2–Mn3 pairs at 3.05 Å (0.5 to 2.4 μB on Mn)", "energy_meV_per_magnetic_atom": 207}]}, "ground_state": {"method": "r²SCAN", "program": "dft", "energy_above_hull_meV_per_atom": 37}, "notes_on_the_results": {"notes": ["By their coarse meshes of k-points, the list's energies can be several meV off.", "The polarisation is averaged over about 0.1 eV, and is negative since it favours the minority spin.", "This is the lowest state found from 34 collinear starts. The list's distances and energies, per Mn, are from rougher runs with fewer k-points, on one structure close to the final one. With the two compared states relaxed and with the full k-points, the best other state whose large spins aren't parallel lies 50 meV per Mn higher.", "The best other state has relaxed into a structure that differs from the ground state's by a strain of up to 3.7% and shifts of up to 0.10 Å. A start with parallel spins that is relaxed from there falls into another state of its spins, and reaches no clearly lower form."]}}